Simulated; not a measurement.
{"series": "On oxides, SiBr₄ converts the oxide: a metal atom leaves with Br ligands, and the rest of the reagent stays", "what_changes": "the surface", "about": "These values are gathered from the members' own records, and the series may have further members that aren't given here. A pair of members is compared in the methods that have both. The methods disagree on it if two put it in opposite orders, each by more than any stated margin, and it's otherwise too close to tell if one is within that margin. Signs are counted likewise. A percentage is null where the mean size is within the margin. Agreement between methods doesn't show that they're right.", "quantities": [{"quantity": "the energy of the conversion, in eV", "methods_and_checks": ["A model of a step in thermal atomic layer etching. Materials and reagents are varied systematically, so this pair needn't be a known or workable etch. Each value is the energy of its equation's right side less the left, so a large positive one is a very unfavourable step. What isn't in square brackets is a gas. Each gas is the one written molecule, though some would condense or form dimers, as those of Al and Ga do strongly. A conversion counts from the free reagent and the bare surface, so it includes the binding of all that stays. The merely adsorbed reagent may lie far lower, so a negative value doesn't show that the oxide is etched. Plane-wave PAW DFT, with no zero-point terms. Learned potentials proposed the structures, r²SCAN+rVV10 converged them, and any other method is a single point on those. RPBE has no dispersion term, so can put a state that dispersion binds, as it does a large adsorbed molecule, far too high. This sort of step hasn't been checked against measurements on surfaces. With two or more ligands on the atom, one search alone can miss a far lower form. "], "members": [{"member": "bare anatase TiO₂(101)", "note": "[surface] + SiBr₄ → [converted surface] + TiBr₄.", "r²SCAN+rVV10": -0.31, "HSE06-D3(BJ)": -0.04, "rev-vdW-DF2": -0.32, "RPBE": -0.32, "ωB97M-V": -0.09}, {"member": "bare bixbyite In₂O₃(111)", "note": "[surface] + SiBr₄ → [converted surface, 1 Br] + InBr₃.", "r²SCAN+rVV10": -2.93, "HSE06-D3(BJ)": -3.05, "rev-vdW-DF2": -2.86, "RPBE": -2.68, "ωB97M-V": -3.16}, {"member": "bare bixbyite Y₂O₃(111)", "note": "[surface] + SiBr₄ → [converted surface, 1 Br] + YBr₃.", "r²SCAN+rVV10": -2.37, "HSE06-D3(BJ)": -2.28, "rev-vdW-DF2": -1.96, "RPBE": -1.97, "ωB97M-V": -2.51}, {"member": "bare hexagonal La₂O₃(0001)", "note": "[surface] + SiBr₄ → [converted surface, 1 Br] + LaBr₃. In the converted surface, 1 of the surface's own O has changed site. That state's energy includes this, on which the methods can differ much.", "r²SCAN+rVV10": -1.8, "HSE06-D3(BJ)": -1.8, "rev-vdW-DF2": -1.37, "RPBE": -1.66, "ωB97M-V": -1.74}, {"member": "bare monoclinic HfO₂(-111)", "note": "[surface] + SiBr₄ → [converted surface] + HfBr₄.", "r²SCAN+rVV10": 0.97, "HSE06-D3(BJ)": 1.06, "rev-vdW-DF2": 0.88, "RPBE": 0.45, "ωB97M-V": 1.05}, {"member": "bare monoclinic ZrO₂(-111)", "note": "[surface] + SiBr₄ → [converted surface] + ZrBr₄.", "r²SCAN+rVV10": 0.65, "HSE06-D3(BJ)": 0.89, "rev-vdW-DF2": 0.65, "RPBE": 0.21, "ωB97M-V": 0.87}, {"member": "bare rutile SnO₂(110)", "note": "[surface] + SiBr₄ → [converted surface] + SnBr₄. Its own record lists a doubt.", "r²SCAN+rVV10": -1.31, "HSE06-D3(BJ)": -1.22, "rev-vdW-DF2": -1.75, "RPBE": -1.92, "ωB97M-V": -1.31}, {"member": "bare rutile TiO₂(110)", "note": "[surface] + SiBr₄ → [converted surface] + TiBr₄. Its own record lists a doubt.", "r²SCAN+rVV10": -0.48, "HSE06-D3(BJ)": -0.15, "rev-vdW-DF2": -0.55, "RPBE": -0.57, "ωB97M-V": -0.25}, {"member": "bare wurtzite ZnO(10-10)", "note": "[surface] + SiBr₄ → [converted surface, 2 Br] + ZnBr₂.", "r²SCAN+rVV10": -3.68, "HSE06-D3(BJ)": -3.94, "rev-vdW-DF2": -3.55, "RPBE": -3.29, "ωB97M-V": -4.05}, {"member": "bare α-Al₂O₃(0001)", "note": "[surface] + SiBr₄ → [converted surface, 1 Br] + AlBr₃.", "r²SCAN+rVV10": -1.9, "HSE06-D3(BJ)": -1.92, "rev-vdW-DF2": -1.8, "RPBE": -1.74, "ωB97M-V": -1.98}, {"member": "bare β-Ga₂O₃(010)", "note": "[surface] + SiBr₄ → [converted surface, 1 Br] + GaBr₃. In the converted surface, 2 of the surface's own O have changed site. That state's energy includes this, on which the methods can differ much. The whole face can rebuild to a lower form.", "r²SCAN+rVV10": -3.78, "HSE06-D3(BJ)": -4.08, "rev-vdW-DF2": -3.76, "RPBE": -4.09, "ωB97M-V": -4.0}], "agreement": {"margin": 0.03, "all methods but RPBE": {"on_each_member's_sign": {"agree": 11, "disagree": 0}, "on_each_pair's_order": {"agree": 53, "disagree": 2}}, "all methods": {"on_each_member's_sign": {"agree": 11, "disagree": 0}, "on_each_pair's_order": {"agree": 52, "disagree": 3}}, "HSE06-D3(BJ) against r²SCAN+rVV10": {"on_each_member's_sign": {"agree": 11, "disagree": 0}, "on_each_pair's_order": {"agree": 55, "disagree": 0}, "mean_difference": 0.0373, "mean_absolute_difference_as_percent_of_the_mean_size": 9.0, "mean_absolute_difference_in_changes_between_members_as_percent_of_their_mean_size": 12.5}, "rev-vdW-DF2 against r²SCAN+rVV10": {"on_each_member's_sign": {"agree": 11, "disagree": 0}, "on_each_pair's_order": {"agree": 54, "disagree": 1}, "mean_difference": 0.05, "mean_absolute_difference_as_percent_of_the_mean_size": 8.8, "mean_absolute_difference_in_changes_between_members_as_percent_of_their_mean_size": 13.6}, "ωB97M-V against r²SCAN+rVV10": {"on_each_member's_sign": {"agree": 11, "disagree": 0}, "on_each_pair's_order": {"agree": 54, "disagree": 1}, "mean_difference": -0.0209, "mean_absolute_difference_as_percent_of_the_mean_size": 9.2, "mean_absolute_difference_in_changes_between_members_as_percent_of_their_mean_size": 12.6}, "RPBE against r²SCAN+rVV10": {"on_each_member's_sign": {"agree": 11, "disagree": 0}, "on_each_pair's_order": {"agree": 53, "disagree": 2}, "mean_difference": -0.0582, "mean_absolute_difference_as_percent_of_the_mean_size": 16.5, "mean_absolute_difference_in_changes_between_members_as_percent_of_their_mean_size": 22.4}}}]}